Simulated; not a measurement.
{"formula": "Sc2NSe", "space_group": "R-3m", "property": "Bader charges", "method": {"name": "r²SCAN, with Bader's analysis of the density", "program": "our DFT code", "known_error": "In our tests on over 100 crystals, our DFT code's and VASP's mean charges of an element differed by 0.01 e in the median, and by about 0.3 e at most, in perchlorates, where our DFT code's match a calculation with all the electrons."}, "notes": ["A Bader charge is not an oxidation state: in a salt it's usually smaller, and in an alloy it also counts how the atoms share the space.", "Our own script averages the atoms' charges, and gives any maximum of the density on a bond between two like atoms of a non-metal or metalloid to those atoms.", "Electrons between the atoms, as in an electride, count as an atom's unless the density has a maximum there."], "values": {"mean_charges_e": {"Sc": 1.69, "N": -2.02, "Se": -1.37}, "mean_basin_volumes_Å3": {"Sc": 10.1, "N": 16.0, "Se": 25.4}}, "structure": {"cell": {"a": 3.43, "c": 18.129}, "sites": [["Sc", "6c", 0, 0, 0.269], ["N", "3a", 0, 0, 0], ["Se", "3b", 0, 0, 0.5]], "relaxed_in": "r²SCAN", "starting_structure": "a guess, made by putting other elements into a known structure and scaling its cell"}, "ground_state": {"method": "r²SCAN", "program": "our DFT code", "energy_above_hull_meV_per_atom": 103, "magnetic_order": "none"}, "run_times": {"this_property": ["Our DFT code, r²SCAN single point with Bader charges (4 atoms, 4,000 k-points): 16 s on 4 vCPUs (AMD EPYC)."]}}